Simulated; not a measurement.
{"property": "segregation of a dopant, solute or vacancy to a planar fault", "host": "Re", "host_structure": "hcp", "fault": "I2 stacking fault on (0 0 0 1)", "guest": "interstitial He", "series": ["Interstitials at the I2 stacking fault on (0 0 0 1) in hcp Re"], "definition": "A segregation energy is that of the cell with the guest at a site, less that with it at the reference, 12.2 Å from the fault's middle. A negative one means that the fault binds the guest.", "method": "r²SCAN, with plane waves and PAW, in a fixed periodic cell of 144 sites, in which the faults lie 27 Å apart and the guest 9.6 Å from its images. The learned potential PET-MAD, which knows no charge, relaxed 12 starts, in the empty spheres near the fault and far from it. r²SCAN relaxed every atom from 6 starts, among them the potential's lowest forms, keeping each start's symmetry. The plane waves faded out smoothly about a cutoff of 420 eV, with Gaussian smearing of 0.2 eV, and energies are taken to zero width. It was relaxed on 4×4×1 k-points, and its energy is on 7×7×2. The DFT code's search for lower electronic states ran on each final structure, on the coarser mesh, and included magnetic ones. PBEsol and RPBE repeated the main sites as single points on r²SCAN's structures, at 330 and 330 eV. The structures were scaled by 0.997 for PBEsol and 1.009 for RPBE, which brings the pure host to that functional's own volume. There is no spin–orbit coupling, and no vibration or temperature. Neighbours are listed out to 3.34 Å, or to 1.22 times the nearest one's distance if that is more.", "known_errors": "These segregation energies haven't been checked against measurements. Wider or longer cells, or denser k-meshes, moved the energies of ten substitutional solutes in nonmagnetic elemental metals by 0.005 eV (5%) on average, and at most by 0.02. Larger cells weren't tried in compounds. A search with three times the starts and no symmetry changed one of 13 cases drawn at random, none of them an interstitial, by over 0.01 eV. That was Ni in TiN, by 0.06, which can leave its site in several directions. A metal's expansion is an estimate, corrected by the finer mesh's stress and a guessed stiffness, and can differ by 0.05 Å from its relaxed structure's.", "segregation_energy_on_the_lowest_site_found_in_the_fault's_own_layers_eV": {"r2SCAN": 0.05, "PBEsol": 0.281, "RPBE": 0.035}, "agreement": "The methods agree on the sign. They span 0.246, or 202% of their mean size.", "lowest_site_near_the_fault": {"height_ang": -3.27, "segregation_energy_eV": {"r2SCAN": 0.017, "PBEsol": 0.002, "RPBE": 0.004}}, "sites": [{"height_ang": -0.5, "segregation_energy_eV": {"r2SCAN": 0.05, "PBEsol": 0.281, "RPBE": 0.035}, "r2SCAN": {"neighbours_ang": "1 Re at 1.998, 3 Re at 2.034, 4 Re at 3.163, 2 Re at 3.174, 2 Re at 3.200, 1 Re at 3.206, 2 Re at 3.261, 1 Re at 3.278", "bader_charge_e": -0.12, "segregation_on_the_coarser_mesh_eV": 0.082}}, {"height_ang": 1.7, "segregation_energy_eV": {"r2SCAN": 0.267}, "r2SCAN": {"neighbours_ang": "1 Re at 1.988, 3 Re at 2.000, 2 Re at 3.192, 1 Re at 3.200, 6 Re at 3.208, 3 Re at 3.220", "bader_charge_e": -0.13, "segregation_on_the_coarser_mesh_eV": 0.296}}, {"height_ang": -3.27, "segregation_energy_eV": {"r2SCAN": 0.017, "PBEsol": 0.002, "RPBE": 0.004}, "r2SCAN": {"neighbours_ang": "3 Re at 1.812, 3 Re at 2.680, 3 Re at 2.779, 3 Re at 3.174", "bader_charge_e": -0.14, "segregation_on_the_coarser_mesh_eV": 0.046}}, {"height_ang": 4.11, "segregation_energy_eV": {"r2SCAN": 0.784}, "r2SCAN": {"neighbours_ang": "1 Re at 1.818, 2 Re at 1.959, 1 Re at 1.968, 1 Re at 2.973, 2 Re at 3.112, 2 Re at 3.120, 2 Re at 3.130, 1 Re at 3.252, 2 Re at 3.262", "bader_charge_e": -0.16, "segregation_on_the_coarser_mesh_eV": 0.814}}, {"height_ang": -11.5, "segregation_energy_eV": {"r2SCAN": 0.592}, "r2SCAN": {"neighbours_ang": "1 Re at 1.818, 1 Re at 1.968, 2 Re at 1.982, 1 Re at 2.997, 2 Re at 3.105, 2 Re at 3.110, 2 Re at 3.119, 2 Re at 3.258, 1 Re at 3.281", "bader_charge_e": -0.15, "segregation_on_the_coarser_mesh_eV": 0.604}}, {"height_ang": 12.2, "role": "the reference", "stands_at_eV": 0.0, "r2SCAN": {"neighbours_ang": "3 Re at 1.811, 3 Re at 2.678, 2 Re at 2.777, 1 Re at 2.783, 3 Re at 3.165", "bader_charge_e": -0.14}}], "relaxation_volume_at_the_reference_from_the_cell's_pressure_r2SCAN_ang3": 5.5, "clean_fault_r2SCAN": {"energy_mJ_per_m2": 201, "expansion_along_the_normal_ang": 0.01, "volume_for_each_site_ang3": 14.71}, "perfect_crystal_r2SCAN": {"space_group": "P6_3/mmc (194)", "unstrained_cell_to_which_the_indices_refer": {"a_ang": 2.759, "b_ang": 2.759, "c_ang": 4.461, "alpha": 90.0, "beta": 90.0, "gamma": 120.0}, "bulk_modulus_at_fixed_shape_and_sites_GPa": 387}, "structures_r2SCAN": {"about": "The atoms are those nearest the guest, in Å from it, with z along the fault's normal.", "cell_ang": [[8.276, -4.778, 0.0], [0.0, 9.557, 0.0], [-1.379, -0.796, 26.776]], "at_a_height_of_-0.5_ang": ["He 0.000 0.000 0.000", "Re 0.006 0.003 1.998", "Re -1.629 -0.940 -0.776", "Re 0.008 1.880 -0.777", "Re 1.632 -0.933 -0.777", "Re -1.367 -2.370 1.584", "Re -2.736 0.001 1.584", "Re 1.379 -2.368 1.582", "Re -1.361 2.378 1.582", "Re 1.374 2.382 1.585", "Re 2.750 -0.001 1.585", "Re 0.005 -3.144 -0.594", "Re -2.720 1.576 -0.594", "Re 2.728 1.575 -0.592", "Re -1.361 0.793 -2.855", "Re 0.006 -1.575 -2.855", "Re 1.377 0.795 -2.867", "Re -1.414 0.817 3.918", "Re 0.000 -1.633 3.918", "Re 1.419 0.819 3.920", "Re -1.375 4.049 -0.601", "Re 2.819 -3.215 -0.601", "Re -2.796 -1.614 -2.911", "Re 2.810 -1.614 -2.900", "Re 0.008 3.241 -2.900", "Re -2.753 -1.589 3.863", "Re 2.756 -1.590 3.861", "Re 0.001 3.181 3.861", "Re -4.112 -2.374 1.655"], "at_the_reference": ["He 0.000 0.000 0.000", "Re -0.002 1.808 0.086", "Re 1.565 -0.905 0.086", "Re -1.568 -0.905 0.084", "Re 0.003 -1.605 -2.143", "Re -1.388 0.805 -2.143", "Re 1.394 0.805 -2.144", "Re -1.383 0.803 2.271", "Re 0.004 -1.599 2.271", "Re 1.392 0.804 2.272", "Re 2.738 1.581 0.072", "Re -0.001 -3.165 0.073", "Re -2.741 1.582 0.073", "Re -2.768 -1.598 -2.211", "Re 2.773 -1.599 -2.209", "Re 0.002 3.201 -2.209", "Re -2.768 -1.598 2.344", "Re 2.776 -1.598 2.343", "Re 0.004 3.203 2.343", "Re -1.387 4.020 0.073", "Re 2.788 -3.211 0.073", "Re -1.381 -0.798 -4.389", "Re -0.001 1.593 -4.390", "Re 1.379 -0.798 -4.390", "Re 1.387 -3.977 -2.168", "Re -2.751 3.190 -2.168", "Re 2.756 3.191 -2.166", "Re 4.142 0.791 -2.166", "Re -1.380 -3.975 2.301", "Re -4.133 0.793 2.301"]}, "run_times": ["r²SCAN relaxation of the perfect crystal, in the DFT code (2 atoms): 23 s on 8 vCPUs (AMD EPYC).", "r²SCAN relaxation of a fault, with single points of it and of the perfect crystal, in the DFT code (12 atoms): 305 s on 16 vCPUs (AMD EPYC).", "a search of a guest's sites and forms on the learned potential PET-MAD (144 atoms): 117 s on 16 vCPUs (AMD EPYC).", "r²SCAN runs of the wide cell without a guest, in the DFT code, 2 runs (144 atoms): 269 to 672 s each on 16 vCPUs (AMD EPYC, Intel Xeon 6975P-C).", "r²SCAN relaxation and single point of a guest at one site, in the DFT code, 5 runs (145 atoms): 2,844 to 4,076 s each on 16 vCPUs (AMD EPYC, AMD EPYC 9755, Intel Xeon 6975P-C).", "r²SCAN relaxation and single point of a guest at one site, in the DFT code (145 atoms): 1,795 s on 32 vCPUs (Intel Xeon).", "PBEsol search for the perfect crystal's volume, in the DFT code (2 atoms): 11 s on 8 vCPUs (AMD EPYC).", "PBEsol single points on r²SCAN's structures, in the DFT code, 3 runs (145 atoms): 974 to 1,479 s each on 16 vCPUs (AMD EPYC 9755, Intel Xeon 6975P-C).", "RPBE search for the perfect crystal's volume, in the DFT code (2 atoms): 14 s on 8 vCPUs (AMD EPYC).", "RPBE single points on r²SCAN's structures, in the DFT code, 3 runs (145 atoms): 981 to 1,502 s each on 16 vCPUs (AMD EPYC 9755)."]}